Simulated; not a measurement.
{"formula": "RaHCl", "space_group": "P4/nmm", "property": "orbital make-up of the electronic states", "method": {"name": "r²SCAN+rVV10, with Löwdin's projections of the states", "program": "our DFT code", "known_error": "In our tests on 61 crystals, our DFT code and VASP agreed within 0.05 eV on a centre and 1 point on a share nine times in ten, but another choice of orbitals often changes a share by 10 to 60% of itself, and typically moves a centre by 0.1 eV, or by 0.3 for an early metal's d and 0.7 for a metal's p."}, "notes": ["Our DFT code projects the states on free atoms' orbitals, made orthogonal by Löwdin's method, and our own script averages over energy, so counts and shares are approximate.", "A shell's centre is the mean energy of the middle 80% of its filled states, over all its element's atoms, and its marks are the means around their 10% and 90% points. Its count includes its share of the bonds, so a formally empty shell has one too.", "Energies are from the valence-band top, and states are counted down to −12 eV, or −17 for Cl 3p. A shell may have gaps between its marks, so its centre is a mean and needn't be a level. Weight in a distant band can pull a mark far out, and the centre too.", "The shares of the highest filled and the lowest empty state are means over any states that are degenerate with them. Those within 0.3 eV can differ, since a flatter band nearby can outweigh that state.", "The rest of the states lies in shells that aren't named, such as most elements' outer s, or in no orbital, as between the atoms. Most metals' empty p shells aren't projected on, so their neighbours' counts and shares take in part of that weight.", "The empty d shell of Ra is projected on for the shares, and not for the counts.", "The d shell of Ra is wide enough to take in part of the neighbours' states, so its weight in the filled states can be too high.", "The values leave out spin–orbit coupling.", "The remaining notes are on the crystal's structure and ground state.", "Nearly all the compounds of Ra from which the hull is built are copies of like elements' compounds, so a missing competing phase is likelier than usual.", "The gap in r²SCAN+rVV10 is typically 20 to 30% too narrow, by our tests."], "values": {"filled_shells": {"H 1s": {"electrons_per_atom": 1.7, "centre_eV": -0.29, "lower_mark_eV": -2.8, "upper_mark_eV": -0.1}, "Cl 3p": {"electrons_per_atom": 5.8, "centre_eV": -2.49, "lower_mark_eV": -3.0, "upper_mark_eV": -2.1}}, "shares_within_0.3_eV_of_the_valence_band_top_percent": {"H 1s": 56, "Ra 6d": 24, "Cl 3p": 10, "the rest": 11}, "shares_within_0.3_eV_of_the_conduction_band_bottom_percent": {"Ra 6d": 93, "Cl 3p": 1, "the rest": 6}, "shares_of_the_highest_filled_state_percent": {"H 1s": 53, "Cl 3p": 24, "Ra 6d": 7, "the rest": 16}, "shares_of_the_lowest_empty_state_percent": {"Ra 6d": 95, "the rest": 5}}, "structure": {"origin_choice": 2, "cell": {"a": 4.526, "c": 7.327}, "sites": [["Ra", "2c", 0.25, 0.25, 0.2089], ["H", "2a", 0.75, 0.25, 0], ["Cl", "2c", 0.25, 0.25, 0.6563]], "relaxed_in": "r²SCAN+rVV10", "starting_structure": "a guess, made by putting other elements into another crystal's structure, with its cell estimated from like compounds, by learned potentials and a fit to DFT's volumes"}, "ground_state": {"method": "r²SCAN+rVV10", "program": "our DFT code", "energy_above_hull_meV_per_atom": 0, "magnetic_order": "none"}, "run_times": {"this_property": ["Our DFT code, r²SCAN+rVV10 single point with density of states, 2 runs (6 atoms, 144 k-points, 1,152-point k-mesh for the density of states): 11 to 14 s each on 16 vCPUs (Intel Xeon).", "Of these, the runs added for the analysis of the shells (methods run: r²SCAN+rVV10) used 3.7 vCPU-minutes.", "Of these, the runs added for the analysis of the band edges (methods run: r²SCAN+rVV10) used 2.9 vCPU-minutes.", "A calculation may also rest on runs that weren't added for it."]}}